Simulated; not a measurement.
{"property": "how strain changes a point defect's energies", "host": "monoclinic ZrO2", "formula": "ZrO2", "defect": "Cl on a site of O", "symbol": "Cl_O", "method": "Plane-wave PAW DFT, in a supercell of 144 sites with one k-point away from Γ, Gaussian smearing of 0.01 eV and no symmetry, at 0 K and without vibrations, dispersion or spin–orbit coupling. Each charge starts from its own lowest site, structure and spin, which a search of many sites, rebonded shapes and random moves had found in r²SCAN and HSE06, without strain and with an older build. HSE06 relaxed the atoms to 0.005 eV/Å without strain, and to 0.01 at each strain of the series. DD-r²SCAN and r²SCAN each moved the atoms again, without strain. Each method has its own lattice and elastic constants, and its cutoff's middle is 510 eV in HSE06, 570 eV in DD-r²SCAN and 570 eV in r²SCAN. DD-r²SCAN is a dielectric-dependent global hybrid on r²SCAN, whose 20.6% of exact exchange is the inverse of r²SCAN's optical permittivity. Each relaxed cell was searched for lower electronic states, with an open shell's net spin held. A strained one starts from the unstrained structure and magnetic order, so another form may come lower under strain. Dipoles come from the stress less the perfect supercell's, averaged over the defect's own symmetry. Charged formation energies have Kumagai and Oba's correction, with r²SCAN's static permittivity and its slope in the strain. Their dipoles take the band edge's own slope, in place of the program's estimated offset.", "known_error": "Against measurements, and as a share of their mean size, HSE06 missed the volumes of 12 dopants in Si, Ge, GaAs and diamond by 20% on average, the pressure shifts of 16 levels in Si, Ge, GaAs and InP by 19%, and the traceless dipoles of 6 defects in Si and diamond by 26%, with every clear sign right. Most of those levels' shifts are largely the band's own. No other host was checked, and so no oxide or nitride.", "definitions": "Strain and stress are positive in tension. The conventional cell's a lies along x and its b in the plane of x and y, and tensors are listed as xx, yy, zz, yz, xz and xy. The elastic dipole is minus the formation energy's slope in the strain, with the atoms' chemical potentials fixed. The relaxation volume is that energy's slope in the pressure, where 1 Å³ is 6.24 meV/GPa. It's the crystal's change of volume at a fixed number of sites. An atom's listed neighbours are only its nearest, and may leave out bonds that are over about a tenth longer. A charged defect's values depend on where its electrons go, and have the Fermi level tied to the valence band's top unless they name the conduction band. Where a strain splits either edge, dipoles and slopes take its mean, while the series takes the highest valence state and the lowest conduction one. Under biaxial strain the crystal is a film on the named plane with a free face, and under uniaxial stress a bar along the named direction with free sides, both by linear elasticity. The values hold only for the printed form and its copies under the host's symmetry. Any form on an unlike site or along an unlike bond wasn't strained, though it can lie close in energy and have slopes of the other sign.", "notes": ["By the search it can also take the charge +3, at which it wasn't strained.", "All the methods share a supercell and k-point that needn't have the host's symmetry. Where an unpaired electron has nearly equal orbitals to choose from, that can pick one or turn the dipole."], "host_crystal": {"space_group": "P2_1/c", "a_b_c_Å": {"HSE06": [5.15, 5.197, 5.323], "DD-r²SCAN": [5.135, 5.199, 5.305], "r²SCAN": [5.153, 5.225, 5.33]}, "β_in_HSE06_degrees": 99.6, "volume_per_atom_Å3": {"HSE06": 11.71, "DD-r²SCAN": 11.65, "r²SCAN": 11.8}, "bulk_modulus_GPa": {"HSE06": 203, "DD-r²SCAN": 185, "r²SCAN": 176}, "elastic_constants_in_HSE06_GPa": {"C11": 344, "C12": 177, "C13": 107, "C15": 45, "C22": 393, "C23": 170, "C25": -6, "C33": 293, "C35": 1, "C44": 87, "C46": -10, "C55": 92, "C66": 130}, "band_gap_eV": {"HSE06": 5.3, "DD-r²SCAN": 6.02, "r²SCAN": 4.15}, "gap_under_pressure_meV_per_GPa": {"HSE06": -3.6, "DD-r²SCAN": 1.9, "r²SCAN": 0.8}, "dipole_to_add_per_unit_charge_for_the_conduction_band_in_HSE06_eV": [0.1, 3.7, -3.5, 0.0, -2.1, 0.0]}, "states": [{"charge": 1, "net_spin_μB": 0, "structure_in_HSE06": {"point_group_within_0.1_Å": "1", "in_words": "One Cl has 2 Zr at 2.42 Å, 1 Zr at 2.60 Å and 5 O at 2.63 to 2.81 Å, and lies 0.68 Å from a site of O, which in the perfect crystal has 3 neighbours at a mean 2.08 Å. The host's other largest moves are Zr by 0.34 Å, Zr by 0.34 Å and O by 0.34 Å.", "nearest_atoms_Å": ["Cl 0.00 0.00 0.00", "Zr -2.24 -0.91 0.21", "Zr 1.17 2.10 -0.32", "Zr 0.57 -0.40 2.51", "O -0.91 -2.43 -0.44", "O 2.05 0.84 1.44", "O 0.38 1.39 -2.29", "O 1.65 -1.91 1.24", "O -1.23 -1.40 2.08"]}, "Bader_charges_and_volumes_in_HSE06": "Cl -0.69 e and 18.6 Å³; the perfect host's O -1.36 e and 12.7 Å³; the perfect host's Zr +2.73 e and 9.8 Å³", "elastic_dipole_eV": {"HSE06": [6.4, 17.7, 2.5, -3.4, 2.7, 8.6], "DD-r²SCAN": [5.0, 17.4, -0.3, -3.3, 3.1, 8.7], "r²SCAN": [5.1, 16.7, 0.1, -3.0, 3.0, 8.3]}, "relaxation_volume_Å3": {"HSE06": 4.3, "DD-r²SCAN": 1.0, "r²SCAN": 1.5}, "relaxation_volume_with_the_Fermi_level_at_the_conduction_band_Å3": {"HSE06": 3.8, "DD-r²SCAN": 1.3, "r²SCAN": 1.7}, "slopes_of_the_formation_energy": {"meV_per_%_of_biaxial_strain": {"(0 0 1)": {"HSE06": -206, "DD-r²SCAN": -216, "r²SCAN": -206}}, "meV_per_%_of_strain_under_uniaxial_stress": {"[1 0 0]": {"HSE06": 24, "DD-r²SCAN": 45, "r²SCAN": 37}}}}, {"charge": 0, "net_spin_μB": 1, "structure_in_HSE06": {"point_group_within_0.04_Å": "1", "in_words": "One Cl has 2 Zr at 2.43 Å, 1 Zr at 2.60 Å and 5 O at 2.62 to 2.83 Å, and lies 0.68 Å from a site of O, which in the perfect crystal has 3 neighbours at a mean 2.08 Å. The host's other largest moves are Zr by 0.39 Å, O by 0.33 Å, Zr by 0.32 Å and O by 0.31 Å. The largest moments, in μB, are 0.40 on Zr.", "nearest_atoms_Å": ["Cl 0.00 0.00 0.00", "Zr 1.19 2.09 -0.31", "Zr -2.22 -0.97 0.25", "Zr 0.59 -0.39 2.50", "O -0.82 -2.45 -0.47", "O 2.07 0.84 1.45", "O 0.41 1.39 -2.28", "O 1.68 -1.90 1.24", "O -1.20 -1.43 2.09", "O -3.73 -1.94 1.34"]}, "Bader_charges_and_volumes_in_HSE06": "Cl -0.70 e and 18.7 Å³", "elastic_dipole_eV": {"HSE06": [9.6, 17.1, 3.2, -2.9, 0.0, 5.8], "DD-r²SCAN": [9.0, 16.7, 2.2, -2.8, 0.3, 5.6], "r²SCAN": [8.5, 16.3, 1.6, -2.7, 0.4, 6.2]}, "relaxation_volume_Å3": {"HSE06": 6.0, "DD-r²SCAN": 4.4, "r²SCAN": 4.3}, "slopes_of_the_formation_energy": {"meV_per_%_of_biaxial_strain": {"(0 0 1)": {"HSE06": -236, "DD-r²SCAN": -234, "r²SCAN": -232}}, "meV_per_%_of_strain_under_uniaxial_stress": {"[1 0 0]": {"HSE06": -23, "DD-r²SCAN": -14, "r²SCAN": -13}}}}, {"charge": -1, "net_spin_μB": 0, "structure_in_HSE06": {"point_group_within_0.1_Å": "1", "in_words": "One Cl has 2 Zr at 2.43 to 2.44 Å, 1 Zr at 2.60 Å and 6 O at 2.62 to 2.93 Å, and lies 0.66 Å from a site of O, which in the perfect crystal has 3 neighbours at a mean 2.08 Å. The host's other largest moves are Zr by 0.44 Å, O by 0.43 Å, O by 0.33 Å and Zr by 0.31 Å.", "nearest_atoms_Å": ["Cl 0.00 0.00 0.00", "Zr 1.22 -2.08 -0.31", "Zr -2.21 1.00 0.30", "Zr 0.62 0.40 2.49", "O -0.75 2.46 -0.49", "O 2.10 -0.84 1.44", "O 0.44 -1.38 -2.28", "O 1.72 1.90 1.24", "O -1.17 1.43 2.10", "O -2.57 -0.70 -1.22", "O -3.80 1.97 1.41"]}, "Bader_charges_and_volumes_in_HSE06": "Cl -0.70 e and 18.8 Å³", "elastic_dipole_eV": {"HSE06": [13.0, 18.7, 2.1, 2.8, -1.9, -4.4], "DD-r²SCAN": [13.4, 18.3, 3.1, 2.7, -2.0, -4.2], "r²SCAN": [12.4, 17.3, 2.5, 2.6, -1.9, -5.2]}, "relaxation_volume_Å3": {"HSE06": 7.1, "DD-r²SCAN": 7.1, "r²SCAN": 6.9}, "relaxation_volume_with_the_Fermi_level_at_the_conduction_band_Å3": {"HSE06": 7.7, "DD-r²SCAN": 6.8, "r²SCAN": 6.8}, "slopes_of_the_formation_energy": {"meV_per_%_of_biaxial_strain": {"(0 0 1)": {"HSE06": -305, "DD-r²SCAN": -293, "r²SCAN": -279}}, "meV_per_%_of_strain_under_uniaxial_stress": {"[1 0 0]": {"HSE06": -62, "DD-r²SCAN": -63, "r²SCAN": -60}}}}], "levels": [{"transition": "(+1/0)", "above_the_valence_band_eV": {"HSE06": 4.88, "DD-r²SCAN": 5.33, "r²SCAN": 4.04}, "growth_of_its_distance_from_the_valence_band_meV_per_GPa": {"HSE06": 10, "DD-r²SCAN": 22, "r²SCAN": 17}, "growth_of_its_distance_from_the_conduction_band_meV_per_GPa": {"HSE06": -14, "DD-r²SCAN": -20, "r²SCAN": -16}}, {"transition": "(0/-1)", "notes": ["In r²SCAN it lies outside the gap."], "above_the_valence_band_eV": {"HSE06": 5.13, "DD-r²SCAN": 5.64, "r²SCAN": 4.21}, "growth_of_its_distance_from_the_valence_band_meV_per_GPa": {"HSE06": 7, "DD-r²SCAN": 17, "r²SCAN": 16}, "growth_of_its_distance_from_the_conduction_band_meV_per_GPa": {"HSE06": -11, "DD-r²SCAN": -15, "r²SCAN": -16}}], "agreement_of_the_methods": "Each of the defect's volumes and slopes has 3 methods. Of the 15 that aren't close to zero, they agree on every sign, and their range is a median 29% of the largest size. They agree on the order of the charges' volumes. With r²SCAN in a supercell of 288 sites with its own shape and k-point, the relaxation volume of the charge +1 is 1.6 Å³ against 1.5, which differs by 1% of the host's volume per atom. Its dipole's components change by up to 0.2 eV and its principal values by 0.1, of at most 21.1. With r²SCAN in a supercell of 288 sites with its own shape and k-point, the relaxation volume of the charge 0 is 4.4 Å³ against 4.3, which differs by 1% of the host's volume per atom. Its dipole's components change by up to 0.1 eV and its principal values by 0.1, of at most 20.0. With r²SCAN in a supercell of 288 sites with its own shape and k-point, the relaxation volume of the charge -1 is 5.6 Å³ against 6.9, which differs by 11% of the host's volume per atom. Its dipole's components change by up to 2.2 eV and its principal values by 2.9, of at most 21.1.", "series_in_HSE06": {"hydrostatic_pressure": {"volume_change_%": [-1.5, 0.0, 1.5], "pressure_GPa": [2.91, 0.0, -3.05], "band_gap_eV": [5.294, 5.296, 5.311], "charge_+1": {"change_in_formation_energy_meV": [60, 0, -114], "the_same_at_the_conduction_band_meV": [57, 0, -99], "mean_distance_from_Cl_to_its_3_nearest_Zr_Å": [2.487, 2.482, 2.473]}, "charge_0": {"change_in_formation_energy_meV": [98, 0, -133], "mean_distance_from_Cl_to_its_3_nearest_Zr_Å": [2.492, 2.487, 2.482]}, "charge_-1": {"change_in_formation_energy_meV": [129, 0, -146], "mean_distance_from_Cl_to_its_3_nearest_Zr_Å": [2.497, 2.491, 2.486]}, "(+1/0)_above_the_valence_band_eV": [4.92, 4.881, 4.863], "(0/-1)_above_the_valence_band_eV": [5.16, 5.129, 5.116]}, "biaxial_strain_on_(0 0 1)": {"strain_%": [-2.0, -1.0, 0.0, 1.0, 2.0], "stress_GPa": [-8.19, -4.09, 0.0, 3.97, 7.74], "volume_change_per_unit_strain": 1.05, "band_gap_eV": [5.553, 5.396, 5.296, 5.226, 5.17], "rise_of_the_valence_top_beyond_its_mean_slope_meV": [-42, -12, 0, -10, -36], "charge_+1": {"change_in_formation_energy_meV": [433, 206, 0, -205, -411], "the_same_at_the_conduction_band_meV": [690, 306, 0, -275, -537], "mean_distance_from_Cl_to_its_3_nearest_Zr_Å": [2.448, 2.468, 2.482, 2.494, 2.507]}, "charge_0": {"change_in_formation_energy_meV": [522, 246, 0, -230, -453], "mean_distance_from_Cl_to_its_3_nearest_Zr_Å": [2.454, 2.474, 2.487, 2.499, 2.51]}, "charge_-1": {"change_in_formation_energy_meV": [689, 323, 0, -295, -574], "mean_distance_from_Cl_to_its_3_nearest_Zr_Å": [2.462, 2.479, 2.491, 2.503, 2.513]}, "(+1/0)_above_the_valence_band_eV": [4.97, 4.921, 4.881, 4.856, 4.839], "(0/-1)_above_the_valence_band_eV": [5.295, 5.206, 5.129, 5.064, 5.008]}, "uniaxial_stress_along_[1 0 0]": {"strain_%": [-1.0, 0.0, 1.0], "stress_GPa": [-2.3, 0.0, 2.43], "volume_change_per_unit_strain": 0.47, "band_gap_eV": [5.296, 5.296, 5.285], "charge_+1": {"change_in_formation_energy_meV": [-27, 0, 15], "the_same_at_the_conduction_band_meV": [-27, 0, 4], "mean_distance_from_Cl_to_its_3_nearest_Zr_Å": [2.486, 2.482, 2.478]}, "charge_0": {"change_in_formation_energy_meV": [19, 0, -28], "mean_distance_from_Cl_to_its_3_nearest_Zr_Å": [2.492, 2.487, 2.483]}, "charge_-1": {"change_in_formation_energy_meV": [57, 0, -68], "mean_distance_from_Cl_to_its_3_nearest_Zr_Å": [2.497, 2.491, 2.486]}, "(+1/0)_above_the_valence_band_eV": [4.927, 4.881, 4.837], "(0/-1)_above_the_valence_band_eV": [5.166, 5.129, 5.089]}}, "run_times": ["HSE06 relaxation and search for lower states of the perfect supercell, in the DFT code (144 atoms): 37 s on one H200.", "HSE06 relaxation and search for lower states, in the DFT code, 3 runs (144 atoms): 33 to 45 s each on one H200.", "HSE06 relaxations and searches for lower states under strain of the perfect supercell, in the DFT code, 2 runs (144 atoms): 54 to 107 s each on one H100.", "HSE06 relaxations and searches for lower states under strain of the perfect supercell, in the DFT code (144 atoms): 51 s on one H200.", "HSE06 relaxations and searches for lower states under strain, in the DFT code, 3 runs (144 atoms): 230 to 310 s each on one H200.", "DD-r²SCAN relaxation and search for lower states of the perfect supercell, in the DFT code (144 atoms): 49 s on one H200.", "DD-r²SCAN relaxation and search for lower states, in the DFT code, 3 runs (144 atoms): 42 to 84 s each on one H200.", "r²SCAN relaxation and search for lower states of the perfect supercell, in the DFT code (144 atoms): 147 s on 8 vCPUs (AMD EPYC).", "r²SCAN relaxation and search for lower states, in the DFT code, 3 runs (144 atoms): 231 to 659 s each on 8 vCPUs (AMD EPYC).", "r²SCAN relaxation and search for lower states of the perfect supercell, in the DFT code (288 atoms): 646 s on 32 vCPUs (Intel Xeon).", "r²SCAN relaxation and search for lower states, in the DFT code, 3 runs (288 atoms): 410 to 1,101 s each on 32 vCPUs (AMD EPYC)."]}